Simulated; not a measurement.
{"series": "Light impurities in ZrN, at Zr vacancies", "what_changes": "the guest", "about": "These values are gathered from the members' own records, and the series may have further members that aren't given here. A pair of members is compared in the methods that have both. The methods disagree on it if two put it in opposite orders, each by more than any stated margin, and it's otherwise too close to tell if one is within that margin. Signs are counted likewise. A percentage is null where the mean size is within the margin. Agreement between methods doesn't show that they're right.", "quantities": [{"quantity": "the static solution energy from the guest's element, with the removed atom going to its own pure element, in eV", "methods_and_checks": ["Calculated in VASP, in an ideal crystal, at r²SCAN's structures, which began from learned potentials' searches. The other methods are single points. We found no sound measurement for this sort of guest and host, so these values are unchecked."], "members": [{"member": "H", "note": "The guest's element is taken as H₂ gas.", "r²SCAN": 3.33, "r²SCAN+rVV10": 3.52, "PBEsol": 3.85, "RPBE": 3.17}, {"member": "He", "note": "The guest's element is taken as He gas.", "r²SCAN": 3.25, "r²SCAN+rVV10": 3.44, "PBEsol": 4.05, "RPBE": 3.26}, {"member": "B", "note": "The guest's element is taken as α-rhombohedral B.", "r²SCAN": 4.85, "r²SCAN+rVV10": 5.0, "PBEsol": 4.96, "RPBE": 4.38}, {"member": "C", "note": "The guest's element is taken as diamond, which is not its standard state. That vacancy isn't a plain one: with the guest a host atom leaves its site.", "r²SCAN": 5.66, "r²SCAN+rVV10": 5.91, "PBEsol": 6.65, "RPBE": 5.41}, {"member": "O", "note": "The guest's element is taken as O₂ gas.", "r²SCAN": 1.67, "r²SCAN+rVV10": 1.83, "PBEsol": 2.87, "RPBE": 2.09}, {"member": "F", "note": "The guest's element is taken as F₂ gas.", "r²SCAN": 0.92, "r²SCAN+rVV10": 1.07, "PBEsol": 2.17, "RPBE": 1.45}, {"member": "P", "note": "The guest's element is taken as P₂ gas, which is not its standard state.", "r²SCAN": 4.73, "r²SCAN+rVV10": 4.71, "PBEsol": 5.09, "RPBE": 4.82}, {"member": "S", "note": "The guest's element is taken as S₂ gas, which is not its standard state. In the lowest interstitial at least one of the host's atoms has left its own site, which may take a high barrier. The values assume that such an atom stays near, though it may go off altogether and leave the guest with a vacancy. By the quicker settings, the guest in the undisturbed crystal lies about 3.1 eV higher, and would have a higher solution energy, a stronger binding to vacancies and perhaps a lower barrier, by up to that much. Its own record lists a doubt.", "r²SCAN": 5.23, "r²SCAN+rVV10": 5.2, "PBEsol": 5.52, "RPBE": 5.32}, {"member": "Cl", "note": "The guest's element is taken as Cl₂ gas. Its own record lists a doubt.", "r²SCAN": 5.54, "r²SCAN+rVV10": 5.52, "PBEsol": 6.41, "RPBE": 5.92}, {"member": "Br", "note": "The guest's element is taken as Br₂ gas, which is not its standard state. Its own record lists a doubt.", "r²SCAN": 6.91, "r²SCAN+rVV10": 6.85, "PBEsol": 7.54, "RPBE": 7.17}, {"member": "I", "note": "The guest's element is taken as I₂ gas, which is not its standard state. In the lowest interstitial at least one of the host's atoms has left its own site, which may take a high barrier. The values assume that such an atom stays near, though it may go off altogether and leave the guest with a vacancy. By the quicker settings, the guest in the undisturbed crystal lies about 3.7 eV higher, and would have a higher solution energy, a stronger binding to vacancies and perhaps a lower barrier, by up to that much. Its own record lists a doubt.", "r²SCAN": 9.16, "r²SCAN+rVV10": 9.03, "PBEsol": 9.39, "RPBE": 9.14}], "agreement": {"margin": 0.03, "all methods": {"on_each_member's_sign": {"agree": 11, "disagree": 0}, "on_each_pair's_order": {"agree": 52, "disagree": 3}}, "r²SCAN+rVV10 against r²SCAN": {"on_each_member's_sign": {"agree": 11, "disagree": 0}, "on_each_pair's_order": {"agree": 55, "disagree": 0}, "mean_difference": 0.0755, "mean_absolute_difference_as_percent_of_the_mean_size": 2.6, "mean_absolute_difference_in_changes_between_members_as_percent_of_their_mean_size": 5.5}, "PBEsol against r²SCAN": {"on_each_member's_sign": {"agree": 11, "disagree": 0}, "on_each_pair's_order": {"agree": 53, "disagree": 2}, "mean_difference": 0.659, "mean_absolute_difference_as_percent_of_the_mean_size": 14.1, "mean_absolute_difference_in_changes_between_members_as_percent_of_their_mean_size": 17.5}, "RPBE against r²SCAN": {"on_each_member's_sign": {"agree": 11, "disagree": 0}, "on_each_pair's_order": {"agree": 52, "disagree": 3}, "mean_difference": 0.08, "mean_absolute_difference_as_percent_of_the_mean_size": 5.2, "mean_absolute_difference_in_changes_between_members_as_percent_of_their_mean_size": 13.4}}}, {"quantity": "the static binding energy of an interstitial guest to the vacancy, positive where they attract, in eV", "methods_and_checks": ["Calculated in VASP, in an ideal crystal, at r²SCAN's structures, which began from learned potentials' searches. The other methods are single points. We found no sound measurement for this sort of guest and host, so these values are unchecked."], "members": [{"member": "H", "r²SCAN": 0.66, "r²SCAN+rVV10": 0.69, "PBEsol": 0.94, "RPBE": 0.77}, {"member": "He", "r²SCAN": 3.34, "r²SCAN+rVV10": 3.38, "PBEsol": 3.34, "RPBE": 3.31}, {"member": "B", "r²SCAN": 1.31, "r²SCAN+rVV10": 1.48, "PBEsol": 2.38, "RPBE": 1.47}, {"member": "C", "note": "That vacancy isn't a plain one: with the guest a host atom leaves its site.", "r²SCAN": 0.97, "r²SCAN+rVV10": 1.03, "PBEsol": 1.1, "RPBE": 0.93}, {"member": "O", "r²SCAN": 0.15, "r²SCAN+rVV10": 0.17, "PBEsol": 0.24, "RPBE": 0.22}, {"member": "F", "r²SCAN": 1.46, "r²SCAN+rVV10": 1.5, "PBEsol": 1.57, "RPBE": 1.47}, {"member": "P", "r²SCAN": 2.62, "r²SCAN+rVV10": 2.78, "PBEsol": 3.07, "RPBE": 2.46}, {"member": "S", "note": "In the lowest interstitial at least one of the host's atoms has left its own site, which may take a high barrier. The values assume that such an atom stays near, though it may go off altogether and leave the guest with a vacancy. By the quicker settings, the guest in the undisturbed crystal lies about 3.1 eV higher, and would have a higher solution energy, a stronger binding to vacancies and perhaps a lower barrier, by up to that much. Its own record lists a doubt.", "r²SCAN+rVV10": 2.0, "PBEsol": 2.55, "RPBE": 1.75}, {"member": "Cl", "note": "Its own record lists a doubt.", "r²SCAN": 3.47, "r²SCAN+rVV10": 3.64, "PBEsol": 3.6, "RPBE": 3.14}, {"member": "Br", "note": "Its own record lists a doubt.", "r²SCAN": 4.6, "r²SCAN+rVV10": 4.78, "PBEsol": 4.81, "RPBE": 4.23}, {"member": "I", "note": "In the lowest interstitial at least one of the host's atoms has left its own site, which may take a high barrier. The values assume that such an atom stays near, though it may go off altogether and leave the guest with a vacancy. By the quicker settings, the guest in the undisturbed crystal lies about 3.7 eV higher, and would have a higher solution energy, a stronger binding to vacancies and perhaps a lower barrier, by up to that much. Its own record lists a doubt.", "r²SCAN": 6.2, "r²SCAN+rVV10": 6.45, "PBEsol": 6.65, "RPBE": 5.74}]}]}